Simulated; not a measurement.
{"property": "nucleation of a metal on a surface: a small cluster, flat against heaped", "metal": "W", "atoms": 3, "substrate": "bare TiC(100)", "series": ["W clusters on bare TiC(100), by the number of atoms", "Clusters of 3 atoms on bare TiC(100), by the metal", "Clusters of 3 W atoms, by the substrate"], "slab": "The slab was cut from the bulk crystal, with 4 atomic layers. The lowest 2 are held at the bulk's places. Its cell has 104 atoms. ", "method": "Plane-wave PAW DFT, with a dipole correction, a 3×3 k-mesh and 0.15 eV of Gaussian smearing, from which the energies are extrapolated to none. r²SCAN+rVV10 (cutoff 450 eV) chose the structures. RPBE (420 eV) and PBEsol (420 eV) relaxed those again wherever they give a value, with no wider search. All are on r²SCAN+rVV10's lattice. In the DFT code each final energy had a search for lower electronic states with collinear spins, which doesn't try every magnetic order. There is no spin–orbit, zero-point or thermal term, and no vibrations were calculated. The free atom is in each method's lowest state, which needn't be the real atom's.", "search": "The learned potentials PET-MAD-S v1.6.0 and PET-OMat-S v1.0.0 (with D3) and a third one relaxed 370 random, grown and altered starts, and any that split or came within 4.3 Å of its periodic image was dropped. r²SCAN+rVV10 at 450 eV on a 2×2 k-mesh shifted off Γ began to relax 14 of their low structures, and went on with 4, of which 2 had the full settings. A potential also chose some of the relaxations' steps, but every structure here ends on DFT's own forces (at most 0.06 eV/Å, or 0.08 in the other relaxed methods).", "definitions": "A cluster is heaped if an atom sits on top of others, or stands over 1.2 Å above one and clearly further from the slab, so an upright one counts. Any other is called flat, and can be tilted, puckered or even three-dimensional. Either may be a saddle. One under which a bond of the slab has parted counts apart, as reacted. Reactions, alloying and defects weren't searched for. But for their difference, the energies are of the lower of flat and heaped, and a positive binding is a gain.", "known_errors": "This method missed our own marks against measurements. In r²SCAN+rVV10, dimers' binding on metals had a median error of 47% (0.09 eV; always guessing the measured median gives 34%), too strong in 6 of 14, with the right sign in 10 of 11 changes over 0.1 eV. Lone atoms' binding, nearly all on metals, had a median error of 26% (0.53 eV; always guessing the measured median gives 15%), too strong in 21 of 26, with the right sign in 48 of 62 changes over 0.1 eV. Whether the flat cluster of six is the lower gave the observed wetting in 50 of 59 pairs, and wrongly said 'wets' in 9 and 'does not wet' in 0, while guessing that metals alone are wetted gets 50. No nitride, silica or passivated face was among these. A search of twice the effort from another seed, on 25 random pairs of this sort, ended over 0.1 eV lower for 8 of 129 structures and as much higher for 1 (by at most 1.2 eV, or 11% of that one's binding against free atoms). It found 6 forms that the first hadn't, and missed 3. With a denser mesh (and a metal one layer thicker) or a wider sheet, the binding per atom of 12 clusters of four against free atoms moved by at most 0.09 eV (2%). Heaped less flat moved by at most 0.11 eV (10% of its mean size), but for one case whose new search missed the lowest heap, by 2.0 eV.", "doubts": ["Some of these results are doubtful; see the notes after them."], "energies_eV": {"binding per atom, against lone adatoms": {"r²SCAN+rVV10": 0.62, "RPBE": 0.65, "PBEsol": 0.71}, "binding of the last atom, against a lone adatom": {"r²SCAN+rVV10": 1.61, "RPBE": 1.52, "PBEsol": 1.71}, "energy per atom over the bulk metal": {"r²SCAN+rVV10": 2.7, "RPBE": 2.41, "PBEsol": 2.52}, "binding per atom, against free atoms": {"r²SCAN+rVV10": 5.65, "RPBE": 5.24, "PBEsol": 6.62}}, "agreement_on_the_sign": {"binding per atom, against lone adatoms": "all 3 methods agree"}, "forms_not_found": {"heaped": "Of the heaped structures that r²SCAN+rVV10 followed, 1 became flat."}, "reacted_over_the_lowest_intact_in_r²SCAN+rVV10_eV": -0.44, "structures_in_r²SCAN+rVV10": {"surface_cell_ang": [[11.02, 0.0], [0.0, 11.02]], "flat": {"shape": "planar", "raised_atoms": 0, "distances_between_neighbours_ang": [2.28, 2.69, 2.69], "each_atom's_nearest_in_the_slab_ang": ["C 1.98", "C 1.98", "C 2.05, C 2.06, Ti 2.33"], "heights_over_the_clean_slab's_highest_atom_but_H_ang": [1.99, 1.99, 1.75], "largest_move_of_a_slab_atom_but_H_ang": 0.4, "bader_charge_e": 1.17, "atoms'_Hirshfeld_moments_muB": [0.0, 0.0, 0.0], "moment_of_the_cell_muB": 0.0, "work_function_eV": 3.7, "binding_within_the_cluster_lifted_off_and_frozen_eV": 6.73, "binding_of_that_frozen_cluster_to_the_slab_eV": 10.21, "distance_to_its_periodic_image_ang": 8.4, "atoms_from_its_middle_ang": ["W 0.50 -1.30 0.08", "W -1.40 -0.04 0.08", "W 0.90 1.35 -0.16"], "nearest_slab_atoms_ang": ["C 0.75 -1.67 -1.85", "C -1.84 0.05 -1.84", "C -0.01 2.58 -1.52", "C 2.39 0.99 -1.53", "Ti 0.24 0.37 -2.18", "Ti 2.09 3.14 -2.03", "Ti -1.44 -2.16 -1.96", "Ti 2.93 -1.25 -1.97", "Ti -2.30 2.22 -1.97", "Ti 1.18 -3.82 -2.02", "Ti -3.99 -0.39 -2.02"]}, "reacted": {"shape": "planar", "distances_between_neighbours_ang": [2.4, 2.41, 2.84], "each_atom's_nearest_in_the_slab_ang": ["C 1.99, C 1.99", "C 1.99, C 1.99", "C 2.02"], "heights_over_the_clean_slab's_highest_atom_but_H_ang": [1.94, 1.94, 2.04], "slab_bonds_parted": {"C–Ti": 2}, "largest_move_of_a_slab_atom_but_H_ang": 1.61, "bader_charge_e": 1.61, "atoms'_Hirshfeld_moments_muB": [0.7, 0.7, 0.4], "moment_of_the_cell_muB": 1.8, "work_function_eV": 3.98, "distance_to_its_periodic_image_ang": 8.3, "atoms_from_its_middle_ang": ["W -0.91 1.26 -0.03", "W -0.36 -1.52 -0.03", "W 1.27 0.25 0.06"], "nearest_slab_atoms_ang": ["C -1.92 -0.38 -0.49", "C -0.87 2.06 -1.85", "C -0.01 -2.23 -1.86", "C 1.72 0.35 -1.90", "Ti -0.34 -0.07 -2.19", "Ti -3.05 1.71 -2.04", "Ti -2.16 -2.74 -2.04", "Ti 2.19 -1.84 -2.06", "Ti 1.31 2.54 -2.06"]}}, "lone_adatom": {"binding_against_the_free_atom_eV": {"r²SCAN+rVV10": 5.02, "RPBE": 4.59, "PBEsol": 5.91}, "in_r²SCAN+rVV10": {"each_atom's_nearest_in_the_slab_ang": ["C 1.92, C 1.92"], "heights_over_the_clean_slab's_highest_atom_but_H_ang": [1.61], "largest_move_of_a_slab_atom_but_H_ang": 0.37, "bader_charge_e": 0.64, "atoms'_Hirshfeld_moments_muB": [0.0], "moment_of_the_cell_muB": 0.0, "work_function_eV": 3.86}}, "free_atom's_unpaired_electrons": {"r²SCAN+rVV10": 6.0, "RPBE": 6.0, "PBEsol": 6.0}, "bulk_metal_cohesive_energy_eV": {"r²SCAN+rVV10": 8.35, "RPBE": 7.65, "PBEsol": 9.14}, "clean_slab_in_r²SCAN+rVV10": {"work_function_eV": 4.5}, "other_runs": "Those of the lone adatom, the clean slab and the other references are in this pair's record of two atoms, and each smaller cluster's in its own.", "notes_on_the_results": {"doubts": ["With 3 W a reacted structure lies lower in r²SCAN+rVV10, so the intact ones that the energies use are only metastable."]}, "run_times": ["relaxations with a learned potential, and not DFT, 3 runs (107 atoms): 1 to 16 s each on one shared H100.", "search for a cluster's structures on the learned potential PET-MAD-S v1.6.0 (107 atoms): 614 s on 8 vCPUs (AMD EPYC).", "search for a cluster's structures on the learned potential PET-OMat-S v1.0.0 (107 atoms): 258 s on 8 vCPUs (Intel Xeon).", "r²SCAN+rVV10 points of a first look at a cluster, in the DFT code, 6 runs (107 atoms): 133 to 820 s each on 16 vCPUs (AMD EPYC, AMD EPYC 9755, Intel Xeon).", "r²SCAN+rVV10 points of a first look at a cluster (first steps chosen on PET-MAD-S v1.6.0, corrected to them), in the DFT code, 3 runs (107 atoms): 296 to 588 s each on 16 vCPUs (AMD EPYC 9755, Intel Xeon).", "r²SCAN+rVV10 points of a first look at a cluster (first steps chosen on PET-OMat-S v1.0.0, corrected to them), in the DFT code, 5 runs (107 atoms): 176 to 305 s each on 16 vCPUs (AMD EPYC, AMD EPYC 9755, Intel Xeon, Intel Xeon 6975P-C).", "r²SCAN+rVV10 points that relax a cluster (first steps chosen on PET-MAD-S v1.6.0, corrected to them), in the DFT code, 2 runs (107 atoms): 369 to 731 s each on 16 vCPUs (AMD EPYC, AMD EPYC 9755).", "r²SCAN+rVV10 points that relax a cluster (first steps chosen on PET-OMat-S v1.0.0, corrected to them), in the DFT code (107 atoms): 494 s on 16 vCPUs (AMD EPYC 9755).", "r²SCAN+rVV10 points that relax a cluster, with the search for lower states (first steps chosen on PET-MAD-S v1.6.0, corrected to them), in the DFT code, 2 runs (107 atoms): 593 to 1,535 s each on 32 vCPUs (AMD EPYC 9755, Intel Xeon).", "RPBE points that relax a cluster, with the search for lower states (first steps chosen on PET-MAD-S v1.6.0, corrected to them), in the DFT code (107 atoms): 174 s on 32 vCPUs (AMD EPYC).", "PBEsol points that relax a cluster, with the search for lower states (first steps chosen on PET-MAD-S v1.6.0, corrected to them), in the DFT code (107 atoms): 494 s on 32 vCPUs (AMD EPYC).", "r²SCAN+rVV10 single points of a cluster lifted off its slab, with the search for lower states, in the DFT code (3 atoms): 198 s on 8 vCPUs (AMD EPYC 9755)."]}